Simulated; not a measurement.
{"material": "F-43m CdSe(110) on F-43m InAs(110)", "family": "junctions of semiconductors and insulators", "design": {"substrate": "InAs", "film": "CdSe F-43m", "fit": 1}, "method": "One abrupt interface between two stoichiometric slabs in vacuum, at 0 K, with the film strained to the substrate. Indices are on the axes of each space group's standard setting. Each crystal was relaxed beforehand in r²SCAN+rVV10 in VASP. The learned potential PET-MAD ranked its faces and endings, and with D3 chose the arrangement, and but for magnetic metals and some other magnets set the film's thinning and inner displacements and each slab's far face, which DFT holds as they are. r²SCAN+rVV10 in our DFT code (PAW, 480 eV, dipole correction) relaxed up to 6 Å on each side of the interface, and the same atoms of each slab alone, for up to three pairs of endings. The values are those of the pair with the highest work of separation less the cost of its two cuts, which is the potential's less what the bare slabs gain in DFT. Band edges are those of the unstrained bulk crystals in HSE06, plus any spin–orbit shift from r²SCAN in VASP, lined up by the atoms' potentials in each slab's middle, and followed to the interface along any field there.", "check_against_measurements": {"summary": "The valence offsets were compared with published measurements on 103 pairs, whatever face was measured, and the conduction offsets on 40, many of them derived from measured gaps. They were 0.91 and 0.93 eV off (root mean square). Half of the valence offsets were within 0.38 eV, but 19 missed by over 1 eV, and the worst by 3.9 eV. Sorted afterwards, those with a face that is said to be made neutral by a partly filled plane, or with a warning of a field, did no better than predicting no change, and those with a gap of over 6 eV were about 1.2 eV off. The work and the dipole are unchecked. About a fifth of the library was added after this comparison: most of its magnets, ordered alloys and semimetals, every crystal of over 24 atoms, and those with Pr, Nd or a noble gas.", "properties": {"valence offset": {"bar": "missed, with a mean error in a change of 0.92 eV, against a bar of 0.35 and 1.76 for predicting no change", "least_change_taken_as_resolved": "0.95 eV"}, "conduction offset": {"bar": "missed, with a mean error in a change of 0.70 eV, against a bar of 0.35 and 1.42 for predicting no change", "least_change_taken_as_resolved": "0.95 eV"}}}, "known_limit": "Our DFT code often warns that a k-mesh, which is shifted off Γ, lacks the crystal's symmetry. For 107 bulk crystals with that warning, the HSE06 gaps were within 0.1 eV of VASP's. Its effect on the slabs is untested.", "warnings": ["Nothing tests how far the two crystals would react in time, or whether this interface could be grown. Other faces, endings or oxygen contents can give very different values."], "caution": "Some of these results are doubtful; see the notes after them.", "substrate": {"formula": "InAs", "space_group": "F-43m", "lattice_lengths_A": [6.088, 6.088, 6.088], "face": "(110)", "cells_in_the_ending": 1, "outer_planes_before_relaxing": "InAs, InAs at 2.2 Å", "on_the_relaxed_bare_face": "each element's outermost atom lies at a depth of 0.0 Å for As and 0.7 Å for In", "hse06_gap_eV": 0.29, "r2scan_rvv10_gap_without_spin_orbit_coupling_eV": 0.12, "spin_orbit_coupling_included": true, "bare_ionisation_energy_eV": 5.13, "bare_electron_affinity_eV": 4.84}, "film": {"formula": "CdSe", "space_group": "F-43m", "lattice_lengths_A": [6.111, 6.111, 6.111], "face": "(110)", "cells_in_the_ending": 1, "outer_planes_before_relaxing": "CdSe, CdSe at 2.2 Å", "on_the_relaxed_bare_face": "each element's outermost atom lies at a depth of 0.0 Å for Se and 0.7 Å for Cd", "note": "The lattice lengths are the unstrained crystal's, and the bare levels the strained film's.", "hse06_gap_eV": 1.39, "r2scan_rvv10_gap_without_spin_orbit_coupling_eV": 1.01, "spin_orbit_coupling_included": true, "bare_ionisation_energy_eV": 6.17, "bare_electron_affinity_eV": 4.77}, "fit": "1 cell of CdSe(110) on 1 of InAs(110), with [1-10] along [1-10], in 26.2 Å² and 44 atoms; the film is strained by −0.4% and −0.4% in the plane and +0.4% along its normal", "values": {"valence_offset_eV": -0.81, "conduction_offset_eV": 0.29, "work_of_separation_J_per_m2": 1.14, "shortest_distance_across_A": 2.6, "interface_dipole_eV": 0.23, "alignment": "straddling (type I), with the lower conduction edge in InAs and the higher valence edge in InAs"}, "standard_errors": {}, "definitions": {"valence_offset_eV": "The film's valence edge less the substrate's.", "conduction_offset_eV": "The film's conduction edge less the substrate's.", "work_of_separation_J_per_m2": "The energy to part the interface into two relaxed slabs, with the film still strained.", "shortest_distance_across_A": "The shortest distance between an atom of the substrate and one of the film.", "interface_dipole_eV": "How far joining raises the film's levels against the substrate's, from where a common vacuum level puts them."}, "search": ["the learned potential PET-MAD, with D3's dispersion, relaxed 32 placings, and has a work of separation of 1.12 J/m² for this one", "InAs ends, before relaxing and in one cell of its face, in InAs, InAs at 2.2 Å", "CdSe ends, before relaxing and in one cell of its face, in CdSe, CdSe at 2.2 Å"], "other_endings": [], "bonding": "shortest distance across 2.60 Å (Cd–As, the film's atom first); contacts within 1.17 times their covalent radii and 0.7 Å of both atoms' shortest: Cd–As 3.8 per nm² at 2.60 Å, Se–In 3.8 per nm² at 2.66 Å", "structure": {"cell_A": [[4.305, 0.0, 0.0], [0.0, 6.088, 0.0], [0.0, 0.0, 60.48]], "symbols": "In As In As In As In As In As In As In As In As In As In As In As Cd Se Cd Se Cd Se Cd Se Cd Se Cd Se Cd Se Cd Se Cd Se Cd Se Cd Se", "substrate_atoms": 22, "positions_from_the_learned_potential_A": [[0.0, 0.43, 8.1], [2.16, 1.72, 7.37], [2.16, 3.03, 9.68], [0.01, 4.55, 9.8], [0.0, 0.02, 11.95], [2.16, 1.55, 11.89], [2.15, 3.04, 14.07], [0.0, 4.57, 14.07], [4.3, 6.09, 16.22], [2.15, 1.52, 16.22], [2.15, 3.04, 18.37], [4.3, 4.57, 18.37], [0.0, 0.0, 20.53], [2.15, 1.52, 20.53], [2.15, 3.04, 22.68], [0.0, 4.57, 22.68], [4.3, 0.0, 24.83], [2.14, 1.52, 24.82], [2.14, 3.04, 26.97], [4.29, 4.55, 26.97], [4.28, 0.09, 29.03], [2.13, 1.57, 29.13], [2.11, 3.72, 52.38], [4.26, 4.94, 53.11], [4.26, 0.21, 50.88], [2.11, 1.74, 50.7], [2.11, 3.28, 48.54], [4.26, 4.82, 48.63], [4.26, 0.2, 46.43], [2.1, 1.73, 46.43], [2.1, 3.24, 44.26], [4.26, 4.77, 44.26], [4.26, 0.2, 42.09], [2.1, 1.73, 42.09], [2.1, 3.24, 39.92], [4.26, 4.77, 39.92], [4.26, 0.2, 37.75], [2.1, 1.73, 37.75], [2.12, 3.25, 35.6], [4.27, 4.78, 35.58], [4.27, 0.21, 33.43], [2.12, 1.74, 33.43], [2.13, 3.15, 31.18], [4.28, 4.73, 31.27]], "relaxed_positions_A": [[0.0, 0.43, 8.1], [2.16, 1.72, 7.37], [2.16, 3.03, 9.68], [0.01, 4.55, 9.8], [0.0, 0.02, 11.95], [2.16, 1.55, 11.89], [2.15, 3.04, 14.07], [0.0, 4.57, 14.07], [4.3, 6.09, 16.22], [2.15, 1.52, 16.22], [2.15, 3.04, 18.37], [4.3, 4.57, 18.37], [0.0, 0.0, 20.53], [2.15, 1.52, 20.53], [2.15, 3.04, 22.68], [0.0, 4.57, 22.68], [4.3, -0.0, 24.83], [2.14, 1.52, 24.82], [2.14, 3.03, 26.98], [4.29, 4.55, 26.98], [4.28, 0.08, 29.04], [2.13, 1.57, 29.14], [2.12, 3.72, 52.39], [4.27, 4.94, 53.12], [4.27, 0.21, 50.88], [2.12, 1.74, 50.71], [2.12, 3.28, 48.55], [4.27, 4.82, 48.64], [4.26, 0.2, 46.43], [2.11, 1.73, 46.43], [2.11, 3.24, 44.27], [4.26, 4.77, 44.26], [4.26, 0.2, 42.1], [2.11, 1.73, 42.1], [2.11, 3.24, 39.93], [4.26, 4.77, 39.93], [4.26, 0.2, 37.76], [2.11, 1.73, 37.76], [2.11, 3.25, 35.6], [4.27, 4.78, 35.59], [4.27, 0.21, 33.43], [2.12, 1.73, 33.45], [2.12, 3.15, 31.2], [4.28, 4.73, 31.28]], "largest_force_eV_per_A": 0.011}, "notes_on_the_results": {"warnings": ["r²SCAN all but closes InAs's gap, so its edges are less sure."]}, "run_times": ["structure search with the learned potential PET-MAD and D3 (44 atoms): 99 s on 16 vCPUs (AMD EPYC).", "r²SCAN+rVV10 potentials and edges of a bulk crystal in our DFT code, 2 runs (2 atoms): 4 to 6 s each on 16 vCPUs (AMD EPYC, Intel Xeon).", "HSE06 band edges of a bulk crystal in our DFT code, 2 runs (2 atoms): 6 to 11 s each on 16 vCPUs (AMD EPYC, Intel Xeon).", "r²SCAN+rVV10 relaxation of a slab in our DFT code, 3 runs (22 to 44 atoms): 31 to 95 s each on 16 vCPUs (AMD EPYC, Intel Xeon).", "r²SCAN+rVV10 single point of a slab in our DFT code, 3 runs (22 to 44 atoms): 20 to 84 s each on 16 vCPUs (AMD EPYC, Intel Xeon)."]}